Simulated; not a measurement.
{"formula": "Sc6Mg2CN", "space_group": "Fm-3m", "property": "orbital make-up of the electronic states", "method": {"name": "r²SCAN, with Löwdin's projections of the states", "program": "our DFT code", "known_error": "In our tests on 61 crystals, our DFT code and VASP agreed within 0.05 eV on a centre and 1 point on a share nine times in ten, but another choice of orbitals often changes a share by 10 to 60% of itself, and typically moves a centre by 0.1 eV, or by 0.3 for an early metal's d and 0.7 for a metal's p."}, "notes": ["Our DFT code projects the states on free atoms' orbitals, made orthogonal by Löwdin's method, and our own script averages over energy, so counts and shares are approximate.", "A shell's centre is the mean energy of the middle 80% of its filled states, over all its element's atoms, and its marks are the means around their 10% and 90% points. Its count includes its share of the bonds, so a formally empty shell has one too.", "What a shell has below the lowest energy that is counted, as in the 2s bands of N, O and F, is left out, so its count can be short.", "Energies are from the Fermi level, and states are counted down to −12 eV. A shell may have gaps between its marks, so its centre is a mean and needn't be a level. Weight in a distant band can pull a mark far out, and the centre too.", "Densities of states are of both spins, and are converged to about 5%, except beside narrow peaks and in dips. Those at the Fermi level are averaged over about 0.1 eV, so beside a steep edge they take in its tail.", "The rest of the states lies in shells that aren't named, such as most elements' outer s, or in no orbital, as between the atoms. Most metals' empty p shells aren't projected on, so their neighbours' counts and shares take in part of that weight.", "The d shell of Sc is wide enough to take in part of the neighbours' states, so its weight in the filled states and at the Fermi level can be too high."], "caution": "The crystal's structure or ground state is in some doubt; see the notes after the results.", "values": {"filled_shells": {"Sc 3d": {"electrons_per_atom": 1.8, "centre_eV": -1.48, "lower_mark_eV": -4.2, "upper_mark_eV": -0.2}, "C 2p": {"electrons_per_atom": 3.6, "centre_eV": -2.52, "lower_mark_eV": -3.9, "upper_mark_eV": -1.6}, "N 2p": {"electrons_per_atom": 4.3, "centre_eV": -4.05, "lower_mark_eV": -4.7, "upper_mark_eV": -2.4}}, "states_at_the_fermi_level_per_eV_per_atom": 0.53, "mean_states_per_eV_per_atom_in_ranges_from_the_fermi_level": {"−1.5 to 0 eV": 0.68, "−0.3 to 0 eV": 0.68, "0 to 0.3 eV": 0.65, "0 to 1.5 eV": 0.67}, "shares_at_the_fermi_level_percent": {"Sc 3d": 84, "C 2p": 1, "the rest": 15}, "states_at_the_fermi_level_per_eV_per_atom_of_its_element": {"Sc 3d": 0.74, "C 2p": 0.037, "N 2p": 0.019}}, "structure": {"cell": {"a": 9.122}, "sites": [["Sc", "24e", 0.2509, 0, 0], ["Mg", "8c", 0.25, 0.25, 0.25], ["C", "4a", 0, 0, 0], ["N", "4b", 0.5, 0.5, 0.5]], "relaxed_in": "r²SCAN", "starting_structure": "a guess, made by putting other elements into another crystal's structure, and relaxing or resizing it with learned potentials"}, "ground_state": {"method": "r²SCAN", "program": "our DFT code", "energy_above_hull_meV_per_atom": 0, "magnetic_order": "ferromagnetic"}, "notes_on_the_results": {"notes": ["Within 1.5 eV of the Fermi level the density of states, per eV and atom and averaged over about 0.1 eV, is highest (1.15) at −0.35 eV. It stays above half of that from −1.03 to −0.18 eV. Within 1.5 eV of the Fermi level it is lowest (0.24) at the lower end of that range.", "The remaining notes are on the crystal's structure and ground state.", "DFT often gives a metal weak moments that the real one lacks, so this one's may not be real."]}, "run_times": {"this_property": ["Our DFT code, r²SCAN single point with density of states (10 atoms, 7×7×7 k-mesh, 13×13×13 k-mesh for the density of states, spin-polarised): 21 s on 16 vCPUs (AMD EPYC)."]}}